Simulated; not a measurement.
{"series": "On SrF₂(111), one Sr atom takes one PEt₃ after another", "what_changes": "their number", "about": "These values are gathered from the members' own records, and the series may have further members that aren't given here. A pair of members is compared in the methods that have both. The methods disagree on it if two put it in opposite orders, each by more than any stated margin, and it's otherwise too close to tell if one is within that margin. Signs are counted likewise. A percentage is null where the mean size is within the margin. Agreement between methods doesn't show that they're right.", "quantities": [{"quantity": "the energy of the whole removal from this site, in eV", "methods_and_checks": ["A model of a step in thermal atomic layer etching. Materials and reagents are varied systematically, so this pair needn't be a known or workable etch. Each value is the energy of its equation's right side less the left, so a large positive one is a very unfavourable step. What isn't in square brackets is a gas. Each gas is the one written molecule, though some would condense or form dimers, as those of Al and Ga do strongly. Plane-wave PAW DFT, with no zero-point terms. Learned potentials proposed the structures, r²SCAN+rVV10 converged them, and any other method is a single point on those. RPBE has no dispersion term, so can put a state that dispersion binds, as it does a large adsorbed molecule, far too high. This sort of step hasn't been checked against measurements on surfaces. With two or more ligands on the atom, one search alone can miss a far lower form. "], "members": [{"member": "1", "note": "[surface] + PEt₃ → [vacancy] + SrF₂(PEt₃).", "r²SCAN+rVV10": 5.94, "HSE06-D3(BJ)": 5.76, "rev-vdW-DF2": 5.43, "RPBE": 4.48, "ωB97M-V": 6.06}, {"member": "2", "note": "[surface] + 2 PEt₃ → [vacancy] + SrF₂(PEt₃)₂.", "r²SCAN+rVV10": 5.2, "HSE06-D3(BJ)": 4.99, "rev-vdW-DF2": 4.78, "RPBE": 4.24, "ωB97M-V": 5.31}], "agreement": {"margin": 0.03, "all methods but RPBE": {"on_each_member's_sign": {"agree": 2, "disagree": 0}, "on_each_pair's_order": {"agree": 1, "disagree": 0}}, "all methods": {"on_each_member's_sign": {"agree": 2, "disagree": 0}, "on_each_pair's_order": {"agree": 1, "disagree": 0}}, "HSE06-D3(BJ) against r²SCAN+rVV10": {"on_each_member's_sign": {"agree": 2, "disagree": 0}, "on_each_pair's_order": {"agree": 1, "disagree": 0}, "mean_difference": -0.195, "mean_absolute_difference_as_percent_of_the_mean_size": 3.5, "mean_absolute_difference_in_changes_between_members_as_percent_of_their_mean_size": 4.1}, "rev-vdW-DF2 against r²SCAN+rVV10": {"on_each_member's_sign": {"agree": 2, "disagree": 0}, "on_each_pair's_order": {"agree": 1, "disagree": 0}, "mean_difference": -0.465, "mean_absolute_difference_as_percent_of_the_mean_size": 8.3, "mean_absolute_difference_in_changes_between_members_as_percent_of_their_mean_size": 12.2}, "ωB97M-V against r²SCAN+rVV10": {"on_each_member's_sign": {"agree": 2, "disagree": 0}, "on_each_pair's_order": {"agree": 1, "disagree": 0}, "mean_difference": 0.115, "mean_absolute_difference_as_percent_of_the_mean_size": 2.1, "mean_absolute_difference_in_changes_between_members_as_percent_of_their_mean_size": 1.4}, "RPBE against r²SCAN+rVV10": {"on_each_member's_sign": {"agree": 2, "disagree": 0}, "on_each_pair's_order": {"agree": 1, "disagree": 0}, "mean_difference": -1.21, "mean_absolute_difference_as_percent_of_the_mean_size": 21.7, "mean_absolute_difference_in_changes_between_members_as_percent_of_their_mean_size": 67.6}}}, {"quantity": "the energy of the whole removal from the bulk crystal, in eV", "methods_and_checks": ["A model of a step in thermal atomic layer etching. Materials and reagents are varied systematically, so this pair needn't be a known or workable etch. Each value is the energy of its equation's right side less the left, so a large positive one is a very unfavourable step. What isn't in square brackets is a gas. Each gas is the one written molecule, though some would condense or form dimers, as those of Al and Ga do strongly. Plane-wave PAW DFT, with no zero-point terms. Learned potentials proposed the structures, r²SCAN+rVV10 converged them, and any other method is a single point on those. RPBE has no dispersion term, so can put a state that dispersion binds, as it does a large adsorbed molecule, far too high. This sort of step hasn't been checked against measurements on surfaces. With two or more ligands on the atom, one search alone can miss a far lower form. "], "members": [{"member": "1", "note": "[Sr's share of the crystal] + PEt₃ → SrF₂(PEt₃).", "r²SCAN+rVV10": 3.78, "HSE06-D3(BJ)": 3.69, "rev-vdW-DF2": 3.41, "RPBE": 2.72, "ωB97M-V": 3.82}, {"member": "2", "note": "[Sr's share of the crystal] + 2 PEt₃ → SrF₂(PEt₃)₂.", "r²SCAN+rVV10": 3.04, "HSE06-D3(BJ)": 2.92, "rev-vdW-DF2": 2.76, "RPBE": 2.48, "ωB97M-V": 3.07}], "agreement": {"margin": 0.03, "all methods but RPBE": {"on_each_member's_sign": {"agree": 2, "disagree": 0}, "on_each_pair's_order": {"agree": 1, "disagree": 0}}, "all methods": {"on_each_member's_sign": {"agree": 2, "disagree": 0}, "on_each_pair's_order": {"agree": 1, "disagree": 0}}, "HSE06-D3(BJ) against r²SCAN+rVV10": {"on_each_member's_sign": {"agree": 2, "disagree": 0}, "on_each_pair's_order": {"agree": 1, "disagree": 0}, "mean_difference": -0.105, "mean_absolute_difference_as_percent_of_the_mean_size": 3.1, "mean_absolute_difference_in_changes_between_members_as_percent_of_their_mean_size": 4.1}, "rev-vdW-DF2 against r²SCAN+rVV10": {"on_each_member's_sign": {"agree": 2, "disagree": 0}, "on_each_pair's_order": {"agree": 1, "disagree": 0}, "mean_difference": -0.325, "mean_absolute_difference_as_percent_of_the_mean_size": 9.5, "mean_absolute_difference_in_changes_between_members_as_percent_of_their_mean_size": 12.2}, "ωB97M-V against r²SCAN+rVV10": {"on_each_member's_sign": {"agree": 2, "disagree": 0}, "on_each_pair's_order": {"agree": 1, "disagree": 0}, "mean_difference": 0.035, "mean_absolute_difference_as_percent_of_the_mean_size": 1.0, "mean_absolute_difference_in_changes_between_members_as_percent_of_their_mean_size": 1.4}, "RPBE against r²SCAN+rVV10": {"on_each_member's_sign": {"agree": 2, "disagree": 0}, "on_each_pair's_order": {"agree": 1, "disagree": 0}, "mean_difference": -0.81, "mean_absolute_difference_as_percent_of_the_mean_size": 23.8, "mean_absolute_difference_in_changes_between_members_as_percent_of_their_mean_size": 67.6}}}]}